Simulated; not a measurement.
{"formula": "Rb6InP3", "space_group": "P1", "property": "band gap", "method": {"name": "HSE06, without phonons or spin–orbit coupling, but for the values that name the coupling", "program": "dft", "known_error": "In our tests on 150 semiconductors to which it gave 1 to 4 eV, HSE06 missed the measured gap by 0.3 eV on average, and was up to about 1 eV too narrow in ionic ones."}, "notes": ["Coordinates of k are in the reciprocal axes of the conventional cell."], "structure": {"cell": {"a": 9.185, "b": 9.174, "c": 10.258, "alpha": 73.08, "beta": 81.73, "gamma": 60.11}, "sites": [["Rb", "1a", 0, 0, 0], ["Rb", "1a", 0.0067, 0.2088, 0.2769], ["Rb", "1a", 0.2476, 0.6132, 0.2791], ["Rb", "1a", 0.2873, 0.3713, 0.0117], ["Rb", "1a", 0.3072, 0.1244, 0.7317], ["Rb", "1a", 0.3743, 0.83, 0.4753], ["Rb", "1a", 0.4122, 0.6839, 0.8311], ["Rb", "1a", 0.6195, 0.2735, 0.5053], ["Rb", "1a", 0.6517, 0.9869, 0.273], ["Rb", "1a", 0.6734, 1.0103, 0.8848], ["Rb", "1a", 0.8965, 0.4756, 0.8638], ["Rb", "1a", 0.9328, 0.5002, 0.4964], ["In", "1a", 0.6325, 0.6505, 0.1352], ["In", "1a", 0.9788, 0.8179, 0.6335], ["P", "1a", 0.0062, 0.0733, 0.6483], ["P", "1a", 0.2402, 0.5285, 0.6434], ["P", "1a", 0.3618, 0.9396, 0.1096], ["P", "1a", 0.6287, 0.3777, 0.1259], ["P", "1a", 0.6861, 0.8498, 0.6221], ["P", "1a", 0.9134, 0.6399, 0.1398]], "relaxed_in": "r²SCAN+rVV10", "starting_structure": "a guess, made by putting other elements into another crystal's structure, and relaxing or resizing it with learned potentials"}, "values": {"band_gap_eV": 1.34, "gap_type": "indirect", "valence_top_at": "zone-boundary point k = (0, 0.5, 0.5)", "conduction_bottom_at": "Γ", "least_direct_gap_eV": 1.38, "least_direct_gap_at": "Γ", "band_gap_with_spin_orbit_eV": 1.34}, "ground_state": {"method": "r²SCAN+rVV10", "program": "dft", "energy_above_hull_meV_per_atom": 0, "band_gap_eV": 0.96, "magnetic_order": "none"}, "notes_on_the_results": {"notes": ["Spin–orbit coupling doesn't change the gap in r²SCAN on this structure, and so is taken not to change HSE06's."]}, "run_times": {"this_property": ["HSE06 single point with band energies (20 atoms, 12 k-points, bands at 6 k-points): 42 s on 32 vCPUs (Intel Xeon).", "r²SCAN single point (20 atoms, 18 k-points): 50 s on 4 vCPUs (Intel Xeon).", "r²SCAN single point (20 atoms, 60 k-points): 43 s on 16 vCPUs (Intel Xeon).", "r²SCAN single point with band energies, 2 runs (20 atoms, 18 k-points): 27 s (bands at 43 k-points) and 64 s (bands at 97 k-points) on 16 vCPUs (Intel Xeon).", "r²SCAN+SOC single point with band energies (20 atoms, 18 k-points, with a search for the band edges over many further k-points): 3.2 min on 16 vCPUs (Intel Xeon).", "Together these used 1.9 vCPU-hours.", "Of these, the runs added for a study of the band edges with spin–orbit coupling (methods run: r²SCAN, r²SCAN+SOC) used 91 vCPU-minutes.", "A calculation may also rest on runs that weren't added for it."]}}